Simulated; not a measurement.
{"formula": "TiNi2In5", "space_group": "I4/mmm", "property": "Bader charges", "method": {"name": "r²SCAN, with Bader's analysis of the density", "program": "our DFT code", "known_error": "In our tests on over 100 crystals, our DFT code's and VASP's mean charges of an element differed by 0.01 e in the median, and by about 0.3 e at most, in perchlorates, where our DFT code's match a calculation with all the electrons."}, "notes": ["Sites are numbered by element in the order of the structure's list, and are given only where an element's atoms differ by 0.05 e or more.", "A Bader charge is not an oxidation state: in a salt it's usually smaller, and in an alloy it also counts how the atoms share the space.", "Our own script averages the atoms' charges, and gives any maximum of the density on a bond between two like atoms of a non-metal or metalloid to those atoms.", "Electrons between the atoms, as in an electride, count as an atom's unless the density has a maximum there."], "caution": "The crystal's structure or ground state is in some doubt; see the notes after the results.", "values": {"mean_charges_e": {"Ti": 1.05, "Ni": -0.38, "In": -0.06}, "charges_of_unlike_sites_e": {"In1": -0.4, "In2": 0.03}, "mean_basin_volumes_Å3": {"Ti": 13.9, "Ni": 14.0, "In": 20.5}}, "structure": {"cell": {"a": 4.281, "c": 15.763}, "sites": [["Ti", "2a", 0, 0, 0], ["Ni", "4e", 0, 0, 0.2432], ["In", "2b", 0, 0, 0.5], ["In", "8g", 0, 0.5, 0.1459]], "relaxed_in": "r²SCAN", "starting_structure": "a guess, made by putting other elements into a structure that a learned potential had relaxed, and scaling its cell"}, "ground_state": {"method": "r²SCAN", "program": "our DFT code", "energy_above_hull_meV_per_atom": 121, "magnetic_order": "antiferromagnetic", "kind_of_order_is_decided_in_this_method": false}, "notes_on_the_results": {"notes": ["The remaining notes are on the crystal's structure and ground state.", "The magnetic order is undecided, since the lowest states are too close to rank with confidence. DFT often gives a metal weak moments that the real one lacks, so this one's may not be real."]}, "run_times": {"this_property": ["Our DFT code, r²SCAN single point with Bader charges (16 atoms, 288 k-points, spin-polarised): 38 s on 16 vCPUs (AMD EPYC)."]}}